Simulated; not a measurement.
{"formula": "TaAt4", "space_group": "C2/m", "property": "orbital make-up of the electronic states", "method": {"name": "r²SCAN+rVV10, with Löwdin's projections of the states", "program": "our DFT code", "known_error": "In our tests on 61 crystals, our DFT code and VASP agreed within 0.05 eV on a centre and 1 point on a share nine times in ten, but another choice of orbitals often changes a share by 10 to 60% of itself, and typically moves a centre by 0.1 eV, or by 0.3 for an early metal's d and 0.7 for a metal's p."}, "notes": ["Our DFT code projects the states on free atoms' orbitals, made orthogonal by Löwdin's method, and our own script averages over energy, so counts and shares are approximate.", "A shell's centre is the mean energy of the middle 80% of its filled states, over all its element's atoms, and its marks are the means around their 10% and 90% points. Its count includes its share of the bonds, so a formally empty shell has one too.", "Energies are from the valence-band top, and states are counted down to −17 eV. A shell may have gaps between its marks, so its centre is a mean and needn't be a level. Weight in a distant band can pull a mark far out, and the centre too.", "The shares of the highest filled and the lowest empty state are means over any states that are degenerate with them. Those within 0.3 eV can differ, since a flatter band nearby can outweigh that state.", "The rest of the states lies in shells that aren't named, such as most elements' outer s, or in no orbital, as between the atoms. Most metals' empty p shells aren't projected on, so their neighbours' counts and shares take in part of that weight.", "These states are calculated without spin–orbit coupling, which would split At 6p and Ta 5d, and could mix or swap the make-up of the band edges.", "The remaining notes are on the crystal's structure and ground state.", "Nearly all the compounds of At from which the hull is built are copies of like elements' compounds, so a missing competing phase is likelier than usual.", "Spin–orbit coupling, left out unless a result names it, is strong in At. In our r²SCAN tests it raised four astatides' formation energies by 0.2 eV per At atom, lowered KAtF₄'s by as much, and narrowed the astatides' gaps by up to 0.9 eV.", "With spin–orbit coupling a gap in r²SCAN+rVV10 is usually too narrow, so it needn't be nearer the real one than the gap without."], "caution": "The crystal's structure or ground state is in some doubt; see the notes after the results.", "values": {"filled_shells": {"Ta 5d": {"electrons_per_atom": 3.8, "centre_eV": -2.68, "lower_mark_eV": -6.4, "upper_mark_eV": -0.6}, "At 6p": {"electrons_per_atom": 5.1, "centre_eV": -2.66, "lower_mark_eV": -4.6, "upper_mark_eV": -0.9}}, "shares_within_0.3_eV_of_the_valence_band_top_percent": {"At 6p": 93, "Ta 5d": 6, "the rest": 1}, "shares_within_0.3_eV_of_the_conduction_band_bottom_percent": {"Ta 5d": 68, "At 6p": 29, "the rest": 3}, "shares_of_the_highest_filled_state_percent": {"At 6p": 99, "Ta 5d": 1}, "shares_of_the_lowest_empty_state_percent": {"Ta 5d": 70, "At 6p": 26, "the rest": 3}}, "structure": {"cell": {"a": 13.665, "b": 7.881, "c": 9.636, "beta": 131.35}, "sites": [["Ta", "4g", 0, 0.2071, 0], ["At", "4i", 0.2238, 0, 0.1776], ["At", "4i", 0.3108, 0, 0.8476], ["At", "8j", 0.0367, 0.2439, 0.3214]], "relaxed_in": "r²SCAN+rVV10", "starting_structure": "a guess, made by putting other elements into another crystal's structure, with its cell estimated from like compounds, by learned potentials and a fit to DFT's volumes"}, "ground_state": {"method": "r²SCAN+rVV10", "program": "our DFT code", "energy_above_hull_meV_per_atom": 26, "magnetic_order": "none"}, "notes_on_the_results": {"notes": ["The remaining notes are on the crystal's structure and ground state.", "Another structure of this formula, one built by analogy with a form of TaI₄, in space group P-1, lies 12 meV per atom below the crystal.", "In r²SCAN+rVV10, a gap as narrow as this crystal's is often half the real one, or less.", "Spin–orbit coupling takes the ground state's density of states at the Fermi level from 0.00 to 0.25 per eV per atom."]}, "run_times": {"this_property": ["Our DFT code, r²SCAN+rVV10 single point with density of states (10 atoms, 5×5×5 k-mesh, 9×9×9 k-mesh for the density of states): 89 s on 16 vCPUs (Intel Xeon)."]}}